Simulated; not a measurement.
{"property": "segregation of a dopant, solute or vacancy to a planar fault", "host": "Si", "host_structure": "diamond-cubic", "fault": "extrinsic stacking fault on (1 1 1)", "guest": "interstitial O, neutral", "series": ["Interstitials at the extrinsic stacking fault on (1 1 1) in diamond-cubic Si"], "definition": "A segregation energy is that of the cell with the guest at a site, less that with it at the reference, 14.1 Å from the fault's middle. A negative one means that the fault binds the guest. The record is for this charge alone, which needn't be the stable one.", "method": "r²SCAN in VASP 6.6.1, with plane waves and PAW, in a fixed periodic cell of 240 sites, in which the faults lie 31 Å apart and the guest 13.3 Å from its images. The learned potential PET-MAD, which knows no charge, relaxed 17 starts, in the empty spheres and bonds near the fault and far from it. r²SCAN relaxed every atom from 4 starts, among them the potential's lowest forms, shaken and without symmetry. It took the PAW files Si and O, and our own optimiser moved the atoms. Any Bader charges are critic2's, on VASP's grid, and any moments are within the PAW spheres. The plane waves had a cutoff of 500 eV, with Gaussian smearing of 0.01 eV, and energies are taken to zero width. The k-mesh was 2×2×1, shifted off Γ. Each final structure was run with and without spin, unless it had closed shells and a gap of over 0.4 eV, and the lower state kept. HSE06 and PBEsol repeated the main sites as single points on r²SCAN's structures, at 500 and 500 eV. The structures were scaled by 0.999 for PBEsol, which brings the pure host to that functional's own volume. HSE06 began from r²SCAN's spin, at the one k-point (¼, ¼, ¼) and with a coarser grid for the orbitals, and its energies add r²SCAN's change from those to its own mesh and grid. There is no spin–orbit coupling, and no vibration or temperature. Neighbours are listed out to 2.87 Å, or to 1.22 times the nearest one's distance if that is more. The clean fault's and the perfect crystal's values are from smaller cells, with their own meshes and cutoffs.", "known_errors": "No segregation energy has been checked against a measurement. Wider or longer cells moved ten guests' energies by 0.003 eV (3%) on average, and at most by 0.019. A search with about three times the starts, and harder shakes, changed one of 32 cases drawn at random by over 0.01 eV: an interstitial H, by 0.08. None of those guests had a lone pair. Any checks and tests that are quoted were made in another program, our DFT code, on like cells. On 33 cases in semiconductors, the two programs' segregation energies differed on average by 0.005 eV (2%) in r²SCAN and 0.004 (2%) in HSE06, and at most by 0.04 of 1.5 eV.", "segregation_energy_on_the_lowest_site_found_in_or_beside_the_fault_eV": {"r2SCAN": -0.03, "HSE06": -0.04, "PBEsol": -0.002}, "agreement": "A method is within 0.01 of zero, so the sign is unsure. They span 0.038, or 158% of their mean size.", "sites": [{"height_ang": 0.0, "segregation_energy_eV": {"r2SCAN": 0.095}, "r2SCAN": {"neighbours_ang": "2 Si at 1.606", "bader_charge_e": -1.7, "gap_on_a_mesh_that_misses_the_band_edges_eV": 0.96}}, {"height_ang": 1.75, "segregation_energy_eV": {"r2SCAN": -0.005, "HSE06": -0.003, "PBEsol": -0.002}, "r2SCAN": {"neighbours_ang": "2 Si at 1.613", "bader_charge_e": -1.7, "gap_on_a_mesh_that_misses_the_band_edges_eV": 0.99}}, {"height_ang": 3.15, "segregation_energy_eV": {"r2SCAN": -0.03, "HSE06": -0.04, "PBEsol": -0.002}, "r2SCAN": {"neighbours_ang": "2 Si at 1.608", "bader_charge_e": -1.7, "gap_on_a_mesh_that_misses_the_band_edges_eV": 0.96}}, {"height_ang": 14.11, "role": "the reference", "stands_at_eV": 0.0, "r2SCAN": {"neighbours_ang": "2 Si at 1.608", "gap_on_a_mesh_that_misses_the_band_edges_eV": 0.98}}], "relaxation_volume_at_the_reference_from_the_cell's_pressure_r2SCAN_ang3": 12.5, "clean_fault_r2SCAN": {"energy_mJ_per_m2": 42.3, "expansion_along_the_normal_ang": 0.036, "volume_for_each_site_ang3": 20.15}, "perfect_crystal_r2SCAN": {"space_group": "Fd-3m (227)", "unstrained_cell_to_which_the_indices_refer": {"a_ang": 5.44, "b_ang": 5.44, "c_ang": 5.44, "alpha": 90.0, "beta": 90.0, "gamma": 90.0}, "bulk_modulus_at_fixed_shape_and_sites_GPa": 98, "unstrained_gap_on_its_own_denser_mesh_eV": 0.78}, "structures_r2SCAN": {"about": "The atoms are those nearest the guest, in Å from it, with z along the fault's normal.", "cell_ang": [[11.54, -6.663, 0.0], [0.0, 13.325, 0.0], [0.0, 0.0, 31.444]], "at_a_height_of_3.15_ang": ["O 0.000 0.000 0.000", "Si -0.031 -0.042 -1.608", "Si -0.031 -0.043 1.607", "Si -0.035 2.232 2.121", "Si -0.035 2.232 -2.124", "Si 1.938 -1.188 2.114", "Si 1.937 -1.187 -2.117", "Si -2.005 -1.186 2.103", "Si -2.003 -1.185 -2.106", "Si 1.872 3.269 1.192", "Si 1.873 3.270 -1.198", "Si 3.793 -0.054 1.191", "Si 3.793 -0.054 -1.198", "Si -1.943 3.269 1.192", "Si -1.943 3.270 -1.198", "Si 1.884 -3.361 1.191", "Si 1.885 -3.361 -1.198", "Si -3.865 -0.053 1.190", "Si -3.865 -0.053 -1.198", "Si -1.954 -3.363 1.190", "Si -1.954 -3.363 -1.198"], "at_the_reference": ["O 0.000 0.000 0.000", "Si -0.045 1.500 0.578", "Si -0.045 -1.530 -0.493", "Si 1.924 2.347 -0.323", "Si -0.051 -1.266 -2.806", "Si 1.921 -2.374 0.420", "Si -2.021 2.332 -0.325", "Si -2.018 -2.357 0.423", "Si -0.051 1.215 2.891", "Si 1.860 2.185 -2.679", "Si 1.863 -0.051 -3.468", "Si 3.772 -1.134 -0.351", "Si 3.773 1.102 0.446", "Si -1.958 2.184 -2.681", "Si -1.962 -0.051 -3.470", "Si 1.860 -2.224 2.776", "Si 1.864 0.011 3.563", "Si -3.876 -1.132 -0.352", "Si -3.877 1.101 0.446", "Si -1.960 -2.222 2.779", "Si -1.965 0.013 3.566"]}, "run_times": ["r²SCAN relaxation of the perfect crystal, in VASP (2 atoms): 40 s on 16 vCPUs (AMD EPYC).", "r²SCAN relaxation of a fault, with single points of it and of the perfect crystal, in VASP (20 atoms): 206 s on 32 vCPUs (AMD EPYC).", "a search of a guest's sites and forms on the learned potential PET-MAD (240 atoms): 282 s on 16 vCPUs (AMD EPYC).", "r²SCAN runs of the wide cell without a guest, in VASP, 2 runs (240 atoms): 1,147 to 2,368 s each on 32 vCPUs (AMD EPYC).", "r²SCAN relaxation and single point of a guest at one site, in VASP, 4 runs (241 atoms): 4,547 to 16,761 s each on 32 vCPUs (AMD EPYC, Intel Xeon).", "HSE06 single points on r²SCAN's structures, in VASP, 3 runs (241 atoms): 2,217 to 4,251 s each on 32 vCPUs (AMD EPYC).", "PBEsol search for the perfect crystal's volume, in VASP (2 atoms): 10 s on 16 vCPUs (Intel Xeon).", "PBEsol single points on r²SCAN's structures, in VASP, 3 runs (241 atoms): 620 to 1,236 s each on 32 vCPUs (AMD EPYC, Intel Xeon)."]}